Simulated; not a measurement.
{"property": "segregation of a dopant, solute or vacancy to a planar fault", "host": "Si", "host_structure": "diamond-cubic", "fault": "extrinsic stacking fault on (1 1 1)", "guest": "interstitial Pd, neutral", "series": ["Interstitials at the extrinsic stacking fault on (1 1 1) in diamond-cubic Si"], "definition": "A segregation energy is that of the cell with the guest at a site, less that with it at the reference, 15.3 Å from the fault's middle. A negative one means that the fault binds the guest. The record is for this charge alone, which needn't be the stable one.", "method": "r²SCAN in VASP 6.6.1, with plane waves and PAW, in a fixed periodic cell of 240 sites, in which the faults lie 31 Å apart and the guest 13.3 Å from its images. The learned potential PET-MAD, which knows no charge, relaxed 17 starts, in the empty spheres and bonds near the fault and far from it. r²SCAN relaxed every atom from 11 starts, among them the potential's lowest forms, shaken and without symmetry. It took the PAW files Si and Pd, and our own optimiser moved the atoms. Any Bader charges are critic2's, on VASP's grid, and any moments are within the PAW spheres. The plane waves had a cutoff of 350 eV, with Gaussian smearing of 0.01 eV, and energies are taken to zero width. The k-mesh was 2×2×1, shifted off Γ. Each final structure was run with and without spin, unless it had closed shells and a gap of over 0.4 eV, and the lower state kept. HSE06 and PBEsol repeated the main sites as single points on r²SCAN's structures, at 350 and 350 eV. The structures were scaled by 0.999 for PBEsol, which brings the pure host to that functional's own volume. HSE06 began from r²SCAN's spin, at the one k-point (¼, ¼, ¼) and with a coarser grid for the orbitals, and its energies add r²SCAN's change from those to its own mesh and grid. There is no spin–orbit coupling, and no vibration or temperature. Neighbours are listed out to 2.87 Å, or to 1.22 times the nearest one's distance if that is more. The clean fault's and the perfect crystal's values are from smaller cells, with their own meshes and cutoffs.", "known_errors": "No segregation energy has been checked against a measurement. Wider or longer cells moved ten guests' energies by 0.003 eV (3%) on average, and at most by 0.019. A search with about three times the starts, and harder shakes, changed one of 32 cases drawn at random by over 0.01 eV: an interstitial H, by 0.08. None of those guests had a lone pair. Any checks and tests that are quoted were made in another program, our DFT code, on like cells. On 33 cases in semiconductors, the two programs' segregation energies differed on average by 0.005 eV (2%) in r²SCAN and 0.004 (2%) in HSE06, and at most by 0.04 of 1.5 eV.", "segregation_energy_on_the_lowest_site_found_in_or_beside_the_fault_eV": {"r2SCAN": -0.06, "HSE06": -0.047, "PBEsol": 0.026}, "agreement": "The methods disagree on the sign. They span 0.086, or 194% of their mean size.", "sites": [{"height_ang": -0.36, "segregation_energy_eV": {"r2SCAN": 0.0}, "r2SCAN": {"neighbours_ang": "1 Si at 2.443, 1 Si at 2.452, 1 Si at 2.466, 1 Si at 2.474, 1 Si at 2.699, 1 Si at 2.720, 1 Si at 2.735, 1 Si at 2.750, 1 Si at 2.763, 1 Si at 2.786", "bader_charge_e": -0.4, "gap_on_a_mesh_that_misses_the_band_edges_eV": 0.93}}, {"height_ang": -2.07, "segregation_energy_eV": {"r2SCAN": -0.06, "HSE06": -0.047, "PBEsol": 0.026}, "r2SCAN": {"neighbours_ang": "3 Si at 2.369, 3 Si at 2.467", "bader_charge_e": -0.6, "gap_on_a_mesh_that_misses_the_band_edges_eV": 0.85}}, {"height_ang": 3.15, "segregation_energy_eV": {"r2SCAN": 0.028}, "r2SCAN": {"neighbours_ang": "2 Si at 2.316, 2 Si at 2.519, 3 Si at 2.541, 1 Si at 2.544", "bader_charge_e": -0.7, "gap_on_a_mesh_that_misses_the_band_edges_eV": 0.88}}, {"height_ang": -12.21, "segregation_energy_eV": {"r2SCAN": 0.001}, "r2SCAN": {"neighbours_ang": "2 Si at 2.451, 2 Si at 2.466, 1 Si at 2.716, 1 Si at 2.734, 2 Si at 2.742, 1 Si at 2.749, 1 Si at 2.766", "bader_charge_e": -0.4, "gap_on_a_mesh_that_misses_the_band_edges_eV": 0.95}}, {"height_ang": 15.34, "role": "the reference", "stands_at_eV": 0.0, "r2SCAN": {"neighbours_ang": "3 Si at 2.455, 1 Si at 2.469, 2 Si at 2.730, 1 Si at 2.734, 2 Si at 2.751, 1 Si at 2.756", "bader_charge_e": -0.4, "gap_on_a_mesh_that_misses_the_band_edges_eV": 0.96}}], "relaxation_volume_at_the_reference_from_the_cell's_pressure_r2SCAN_ang3": 7.8, "clean_fault_r2SCAN": {"energy_mJ_per_m2": 42.3, "expansion_along_the_normal_ang": 0.036, "volume_for_each_site_ang3": 20.15}, "perfect_crystal_r2SCAN": {"space_group": "Fd-3m (227)", "unstrained_cell_to_which_the_indices_refer": {"a_ang": 5.44, "b_ang": 5.44, "c_ang": 5.44, "alpha": 90.0, "beta": 90.0, "gamma": 90.0}, "bulk_modulus_at_fixed_shape_and_sites_GPa": 98, "unstrained_gap_on_its_own_denser_mesh_eV": 0.78}, "structures_r2SCAN": {"about": "The atoms are those nearest the guest, in Å from it, with z along the fault's normal.", "cell_ang": [[11.54, -6.663, 0.0], [0.0, 13.325, 0.0], [0.0, 0.0, 31.444]], "at_a_height_of_-2.07_ang": ["Pd 0.000 0.000 0.000", "Si 2.050 1.183 0.092", "Si 0.001 -2.367 0.093", "Si -2.049 1.184 0.093", "Si -1.985 -1.147 0.909", "Si 0.000 2.295 0.908", "Si 1.987 -1.148 0.908", "Si 0.000 -2.254 -2.284", "Si -1.951 1.127 -2.284", "Si 1.952 1.127 -2.285", "Si -1.919 -1.108 -3.057", "Si 0.000 2.216 -3.057", "Si 1.920 -1.108 -3.056", "Si -1.933 -1.116 3.250", "Si 0.001 2.233 3.249", "Si 1.935 -1.116 3.249", "Si 0.001 0.000 4.012"], "at_the_reference": ["Pd 0.000 0.000 0.000", "Si 0.003 -0.017 2.454", "Si -2.007 1.144 -0.831", "Si 2.010 1.142 -0.831", "Si 0.003 -2.326 -0.828", "Si -1.936 1.103 1.574", "Si 1.941 1.102 1.575", "Si 0.001 2.221 -1.595", "Si 0.003 -2.254 1.576", "Si -1.936 -1.132 -1.595", "Si 1.941 -1.133 -1.595"]}, "run_times": ["r²SCAN relaxation of the perfect crystal, in VASP (2 atoms): 40 s on 16 vCPUs (AMD EPYC).", "r²SCAN relaxation of a fault, with single points of it and of the perfect crystal, in VASP (20 atoms): 206 s on 32 vCPUs (AMD EPYC).", "a search of a guest's sites and forms on the learned potential PET-MAD (240 atoms): 146 s on 16 vCPUs (Intel Xeon).", "r²SCAN runs of the wide cell without a guest, in VASP, 2 runs (240 atoms): 661 to 2,368 s each on 32 vCPUs (AMD EPYC).", "r²SCAN relaxation and single point of a guest at one site, in VASP, 11 runs (241 atoms): 2,573 to 8,553 s each on 32 vCPUs (AMD EPYC).", "HSE06 single points on r²SCAN's structures, in VASP, 2 runs (241 atoms): 1,433 to 2,066 s each on 32 vCPUs (AMD EPYC).", "PBEsol search for the perfect crystal's volume, in VASP (2 atoms): 10 s on 16 vCPUs (Intel Xeon).", "PBEsol single points on r²SCAN's structures, in VASP, 2 runs (241 atoms): 308 to 619 s each on 32 vCPUs (AMD EPYC)."]}